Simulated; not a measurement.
{"formula": "LaPtAg", "space_group": "Pnma", "property": "plasma frequency and Fermi velocity", "method": {"name": "r²SCAN", "program": "The DFT code and BoltzTraP2 26.3.1", "known_error": "In our tests on 28 metals, its plasma frequencies missed the measured ones by 13% in the median and were mostly too high, most of all in the magnets Fe and FeSn, at 1.7 and 2.6 times the measured."}, "notes": ["BoltzTraP2 interpolated the bands from 340 irreducible k-points. The sums over the Fermi surface are at 300 K, without spin–orbit coupling. The plasma frequency is Drude's, unscreened. All electrons are taken to have one mean free path λ, which isn't calculated. Correlations that make electrons heavier are left out."], "caution": "The crystal's structure or ground state is in some doubt; see the notes after the results.", "structure": {"cell": {"a": 7.363, "b": 4.188, "c": 8.829}, "sites": [["La", "4c", 0.0574, 0.25, 0.1863], ["Pt", "4c", 0.2306, 0.25, 0.8718], ["Ag", "4c", 0.1208, 0.25, 0.5579]], "relaxed_in": "r²SCAN", "starting_structure": "a guess, made by putting other elements into another crystal's structure, and relaxing or resizing it with learned potentials"}, "values": {"plasma_frequency_eV": 3.18, "rms_fermi_velocity_1e5_m_per_s": 4.51, "resistivity_times_mean_free_path_1e-16_ohm_m2": 23.4, "lowest_plasma_frequency_eV": 2.75, "highest_plasma_frequency_eV": 3.63, "resistivity_times_mean_free_path_along_best_axis_1e-16_ohm_m2": 18.0, "resistivity_times_mean_free_path_along_worst_axis_1e-16_ohm_m2": 30.3}, "ground_state": {"method": "r²SCAN", "program": "dft", "energy_above_hull_meV_per_atom": 0, "magnetic_order": "none"}, "notes_on_the_results": {"notes": ["The plasma frequency is 3.63 eV along b, 3.11 along a and 2.75 along c, with a root mean square of 3.18. On their own k-mesh, these sums have 0.43 states per eV and atom at the Fermi level.", "The resistivity times λ is 18.0 × 10⁻¹⁶ Ω m² along b, 25.3 along a and 30.3 along c, with a harmonic mean of 23.4.", "The remaining notes are on the crystal's structure and ground state.", "Learned potentials relaxed some other structures of this formula and put them higher, and DFT didn't calculate them, so one may still be lower."]}, "run_times": {"this_property": ["r²SCAN single point with band energies, 5 runs (12 atoms, 168 k-points): from 14 s (bands at 60 k-points) to 31 s (bands at 340 k-points) on 16 vCPUs (AMD EPYC), summing to 1.9 min.", "BoltzTraP2, band interpolation and Boltzmann transport, 3 runs (12 atoms, 6 bands): from 3 s (340 irreducible k-points) to 4 s (147 irreducible k-points) on 4 vCPUs, summing to 11 s.", "Together these used 31 vCPU-minutes."]}}